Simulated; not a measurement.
{"series": "A film of polar (Pca2₁) Hf₀.₅Zr₀.₅O₂ (001), 8 cation planes thick, at the polar bulk's lattice, between Ti-ended TiC(111) electrodes, polarised upwards, with one O moved from the film's outermost layer into the electrode", "what_changes": "the defect's depth, from the bottom", "about": "These values are gathered from the members' own records, and the series may have further members that aren't given here. A pair of members is compared in the methods that have both. The methods disagree on it if two put it in opposite orders, each by more than any stated margin, and it's otherwise too close to tell if one is within that margin. Signs are counted likewise. A percentage is null where the mean size is within the margin. Agreement between methods doesn't show that they're right.", "quantities": [{"quantity": "the energy to make the defect, in eV", "methods_and_checks": ["Each is a shorted, periodic stack at 0 K, relaxed in r²SCAN+rVV10 in VASP from one domain, with interfaces that the learned potential PET-MAD proposed. The other methods are single points on that structure. The electrodes are strained onto the film, by amounts and in cells that can differ between members. An alloy is one ordered arrangement. A stack with an electrode of pure Fe, Co or Ni has collinear spin, and any other has no spin, even if it's magnetic. A defect can trade electrons with the electrodes, and a charged one is then a sheet of charge, which can cost more than a dilute one would. Against measurements of which electrode takes more oxygen from Hf₀.₅Zr₀.₅O₂, three of four pairs are in the right order, which just misses our mark. TiN rightly comes before RuO₂, Mo and Pt, but W wrongly comes after Pt, by 0.3 eV (9%). Faces of nearly the same energy can have very different barriers, and the search can miss a lower one. Between HfO₂, Hf₀.₅Zr₀.₅O₂ and ZrO₂ on one electrode, beyond the usual shift between those films, 30% of the barriers differed by over 0.25 eV (14% of their mean), and the worst by 2.5 eV, which can reverse the change on switching. So such a difference may come from the face that was found, and not from the film or electrode."], "members": [{"member": "at the bottom face", "note": "There is one in 79 Å², and the emptied site is 0.8 Å above the bottom cation plane, the atom is -3.8 Å above the bottom cation plane and it has taken the site of one of the electrode's C, so the energy is that of an exchange, and not of an interstitial. It has doubts on large moves of the atoms near its defect.", "r²SCAN+rVV10": 0.5, "PBEsol": 0.5, "LDA": 0.51, "RPBE": 0.46}, {"member": "at the top face", "note": "There is one in 79 Å², and the emptied site is 16.5 Å above the bottom cation plane, the atom is 21.2 Å above the bottom cation plane and it has taken the site of one of the electrode's C, so the energy is that of an exchange, and not of an interstitial. It has doubts on large moves of the atoms near its defect.", "r²SCAN+rVV10": 0.4, "PBEsol": 0.4, "LDA": 0.51, "RPBE": 0.17}], "agreement": {"margin": 0.05, "all methods": {"on_each_member's_sign": {"agree": 2, "disagree": 0}, "on_each_pair's_order": {"agree": 0, "disagree": 0, "too_close_to_tell": 1}}, "PBEsol against r²SCAN+rVV10": {"on_each_member's_sign": {"agree": 2, "disagree": 0}, "on_each_pair's_order": {"agree": 1, "disagree": 0}, "mean_difference": 0.0, "mean_absolute_difference_as_percent_of_the_mean_size": 0.0, "mean_absolute_difference_in_changes_between_members_as_percent_of_their_mean_size": 0.0}, "LDA against r²SCAN+rVV10": {"on_each_member's_sign": {"agree": 2, "disagree": 0}, "on_each_pair's_order": {"agree": 0, "disagree": 0, "too_close_to_tell": 1}, "mean_difference": 0.06, "mean_absolute_difference_as_percent_of_the_mean_size": 13.3, "mean_absolute_difference_in_changes_between_members_as_percent_of_their_mean_size": 100.0}, "RPBE against r²SCAN+rVV10": {"on_each_member's_sign": {"agree": 2, "disagree": 0}, "on_each_pair's_order": {"agree": 1, "disagree": 0}, "mean_difference": -0.135, "mean_absolute_difference_as_percent_of_the_mean_size": 30.0, "mean_absolute_difference_in_changes_between_members_as_percent_of_their_mean_size": 190.0}}}]}